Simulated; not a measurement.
{"reaction": "MoOF4 + Si(OH)2(OSiH3)2 → Mo(OSi(OH)(OSiH3)2)(OH)F4", "site": "Si(OH)2(OSiH3)2 stands for a geminal silanol. The surface is silica.", "what": "Addition across Mo=O. It breaks H–O, and makes Mo–O and H–O.", "about": "In area-selective deposition, unwanted growth often starts at a few sites or flaws of the surface that should stay bare. This is one first reaction at such a site, of a precursor, a fragment of one, an inhibitor, a co-reactant or a by-product. The second reactant is a small molecule that stands for one site of a surface, and its other groups only cap the bonds that would go on into the solid. It's free in the gas, so it lacks the solid's stiffness, crowding and neighbouring sites, and a cap that bends round and binds can set a value or a trend. Each molecule is taken as a monomer, though some dimerise, as many of Al's do. The entropies and rates are those of two free molecules, so they don't give a chance of sticking to a surface. The reaction was listed by rule, so the same pair may react faster in another way, and its molecules may never have been made. A complex may be held by a cap, and needn't be the lowest. Formulas show which atoms were joined at the start, and no multiple bonds.", "method": {"program": "PySCF 2.15.1, in Gaussian basis sets with density fitting. Elements beyond Kr have scalar-relativistic core potentials, and lighter ones no relativity.", "search": "The learned potential OrbMol-v2 searched each molecule's shapes, conformers and spins. It sought the path from random guesses with the bonds half made, and by drawing the free molecules together, and followed each saddle down on both sides. Isomers of one complex are taken to interconvert freely.", "structures": "The lowest few forms of each molecule and the lowest path's saddles were relaxed in ωB97X-D3(BJ), in def2-TZVP with def2-SVP on C and H. So were that path's intermediates, and the reactants' complex and the deepest one where the potential binds them by over 34 kJ/mol, in one whole spin. That functional also gave the harmonic vibrations (by finite differences), the dipoles, the Mayer bond orders and the Hirshfeld charges, whose free atoms are spherical, spin-restricted Hartree–Fock ones.", "energies": "Single points on those structures in def2-TZVPD, with no counterpoise correction. ωB97M-V is the main method, and each molecule has the spin that is lowest in it. Open shells are unrestricted, and so is a singlet saddle, pair's complex or molecule with a partly filled d shell, where ωB97X-D3(BJ) finds that lower. Those states were tested for stability only in that functional, from which the others start. The d⁰ molecules of Cr, Ru and Os were tested too, unless a doubt says otherwise, but are taken as open shells only where all four functionals prefer that by 8 kJ/mol or more, since exact exchange favours it. Other singlet molecules are restricted and untested. r²SCAN has no exact exchange, and usually puts barriers too low. Spin–orbit coupling is left out, but for the levels of free O, OH and halogen atoms, which are from separate first-order PBE0 runs in our DFT code.", "thermal_terms": "Ideal gases at 1 bar, of rigid rotors with unscaled harmonic vibrations, each in one conformer. The entropy of modes under about 100 cm⁻¹ is damped by Grimme's formula. All the methods share these terms.", "rates": "Transition-state theory from the free reactants over each saddle, with Eckart's tunnelling. That is in series with their meeting, as hard spheres 5 Å across, and with the products' parting, by detailed balance with such a meeting (or for a single product, with its falling apart at kT/h). They're forward rates, in the limit of high pressure, with any complex in a steady state. An error of 10 kJ/mol changes one eightfold at 300 °C. The shared entropies' error can be tenfold too, and isn't in the spread."}, "known_errors": ["Against measurements on small molecules, ωB97M-V missed three of our five marks. Its reaction enthalpies are off by 7 kJ/mol on average (8%) in 27 cases with no transition metal, which passed, and by 20 (24%) in 14 with one, which missed. Its 16 rates of abstraction are off threefold on average, which passed. Its 12 other rates are off twentyfold, and their changes between like cases by 106%, which missed. The worst are its only two of transition metals: Ti(NMe2)4 with NH3 is ten million times too slow, for no known reason, and Fe(CO)4 with H2, which changes spin, 20,000 times too fast. Its 20 activation energies are off by 7 kJ/mol (42%), which missed. In that order CCSD(T), which lacks that Ti case, is off by 6%, 16%, elevenfold, eightfold and 21%. Four more cases have no calculated rate. Nearly all the rates are of silanes and germanes, and none is of Mo, W, Ru, Rh or Ir, nor of an exchange between centres, a silylation, an addition to an oxo or a transfer of O.", "In 47 random cases with a rate, most of them small, a separate search from other random starts gave one over ten times higher in 1 (2%), by 300,000 times, and over ten times lower in 2.", "DFT refines only the potential's lowest saddle for a stage, unless that fails. ", "No site's model was checked against a measurement on a surface. So a small difference between two sites may be chance."], "molecules": {"MoOF4": {"spin": "singlet", "charges_e": ["Mo +1.13"], "dipole_D": 0.24, "symmetry_number": 4}, "Si(OH)2(OSiH3)2": {"spin": "singlet", "reacting_bonds": ["H–O 0.96 Å, order 0.93"], "dipole_D": 1.16, "symmetry_number": 1}, "Mo(OSi(OH)(OSiH3)2)(OH)F4": {"spin": "singlet", "reacting_bonds": ["Mo–O 1.79 Å, order 1.16", "H–O 0.97 Å, order 0.93"], "charges_e": ["Mo +1.10"], "dipole_D": 2.61, "symmetry_number": 1}}, "the_parted_bond_in_the_product": "H–O 3.45 Å, order 0.00", "reaction_enthalpy_at_298_K_kJ_mol": {"ωB97M-V": 16.4, "PW6B95-D3(BJ)": 6.7, "PBE0-D3(BJ)": 7.6, "r²SCAN-D4": -10.0, "range": "26.4 kJ/mol, 259% of their mean size", "signs": "differ"}, "of_which_zero_point_kJ_mol": 6.4, "reaction_entropy_at_298_K_J_mol_K": -189.4, "ωB97M-V_reaction_free_energy_at_1_bar_kJ_mol": {"100 °C": 87.8, "200 °C": 107.7, "300 °C": 127.4, "400 °C": 147.0}, "paths": [{"whole_spin": "singlet", "tries": 200, "path": "The lowest found. A lower one may exist.", "stages": [{"saddle_between": "the reactants' complex and the product, by descents on the potential, whose saddle is like this one", "imaginary_mode_cm-1": "1380i", "enthalpy_over_the_free_reactants_at_298_K_kJ_mol": {"ωB97M-V": 86.9, "PW6B95-D3(BJ)": 81.0, "PBE0-D3(BJ)": 78.4, "r²SCAN-D4": 58.0, "range": "28.9 kJ/mol, 38% of their mean size", "signs": "agree"}, "of_which_zero_point_kJ_mol": -5.3, "entropy_at_298_K_J_mol_K": -193.2, "parting": ["H–O 1.31 Å, order 0.31"], "forming": ["Mo–O 2.04 Å, order 0.69", "H–O 1.15 Å, order 0.56"], "charge_on_the_first_reactants_atoms_e": 0.02, "structure_Å": "Mo 0.00 0.00 0.00; F -1.09 1.26 0.74; F 1.74 0.64 -0.10; F 0.44 -0.47 1.71; F -0.25 0.92 -1.58; O -1.14 -1.30 -0.30; O 3.65 -1.54 -0.72; H 3.74 -0.68 -0.29; Si 2.39 -1.74 -1.73; O 0.95 -1.55 -0.92; H -0.30 -1.91 -0.79; O 2.40 -0.67 -2.94; Si 1.45 -0.24 -4.21; H 1.38 1.24 -4.28; H 2.04 -0.78 -5.46; H 0.09 -0.81 -4.03; O 2.43 -3.25 -2.27; Si 3.26 -4.63 -1.93; H 4.70 -4.45 -2.25; H 2.69 -5.71 -2.77; H 3.11 -4.97 -0.49"}]}], "rates": {"°C": [100, 200, 300, 400], "log10_rate_constant_cm3_per_molecule_and_s": {"ωB97M-V": [-28.1, -25.7, -24.1, -22.9], "PW6B95-D3(BJ)": [-27.3, -25.1, -23.6, -22.5], "PBE0-D3(BJ)": [-26.9, -24.8, -23.3, -22.3], "r²SCAN-D4": [-24.1, -22.6, -21.5, -20.7], "range": [4.0, 3.1, 2.6, 2.2]}, "ωB97M-V_log10_chance_per_collision": [-18.5, -16.2, -14.6, -13.4], "ωB97M-V_limited_at_300_°C_by": "a saddle", "ωB97M-V_tunnelling_factor_at_the_highest_saddle": [4.3, 2.3, 1.7, 1.5]}, "run_times": ["search over shapes, conformers and spins, with the learned potential OrbMol-v2, 3 runs (6 to 21 atoms): 22 to 186 s each on 4 vCPUs (AMD EPYC, Intel Xeon).", "ωB97X-D3(BJ) relaxations and vibrations, and single points in four functionals, in PySCF, 2 runs (6 to 15 atoms): 175 to 1,181 s each on 8 vCPUs (AMD EPYC).", "ωB97X-D3(BJ) relaxations and vibrations, and single points in four functionals, in PySCF (21 atoms): 3,938 s on 32 vCPUs (Intel Xeon).", "search for a reaction's path, with the learned potential OrbMol-v2, 2 runs (21 atoms): 514 to 775 s each on 16 vCPUs (AMD EPYC).", "ωB97X-D3(BJ) saddle search and vibrations, and single points in four functionals, in PySCF (21 atoms): 2,166 s on 32 vCPUs (Intel Xeon).", "ωB97X-D3(BJ) relaxation of a complex, its vibrations, and single points in four functionals, in PySCF (21 atoms): 3,055 s on 32 vCPUs (Intel Xeon)."]}